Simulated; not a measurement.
{"material": "Im-3m Mo(111) on P-3m1 HfSe₂(0001)", "family": "metals on semiconductors and insulators", "design": {"substrate": "HfSe2", "film": "Mo", "fit": 1}, "method": "One abrupt interface between two stoichiometric slabs in vacuum, at 0 K, with the film strained to the substrate. Indices are on the axes of each space group's standard setting. Each crystal was relaxed beforehand in r²SCAN+rVV10 in VASP. The learned potential PET-MAD ranked its faces and endings, and with D3 chose the arrangement, and but for magnetic metals and some other magnets set the film's thinning and inner displacements and each slab's far face, which DFT holds as they are. r²SCAN+rVV10 in our DFT code (PAW, 480 eV, dipole correction) relaxed up to 6 Å on each side of the interface, and the same atoms of each slab alone, for up to three pairs of endings. The values are those of the pair with the highest work of separation less the cost of its two cuts, which is the potential's less what the bare slabs gain in DFT. Band edges are those of the unstrained bulk crystals in HSE06, plus any spin–orbit shift from r²SCAN in VASP, lined up by the atoms' potentials in each slab's middle, and followed to the interface along any field there.", "check_against_measurements": {"summary": "The barriers were compared with published measurements on 249 pairs, whatever face was measured and with a pair's two barriers related by its measured gap, and were 0.45 eV off for electrons and 0.53 for holes (root mean square), with the largest misses on wide gaps. Their differences between two substrates under one metal beat predicting none, though for electrons only narrowly without the gaps of over 5 eV, but those between two metals on one substrate didn't: they were 0.44 eV off against 0.38, though 70% of those measured at 0.2 eV or more had the right sign. The works were compared with those of 62 pairs, mostly from liquid drops on ceramics or glass and then raised by 28% (the median by which the solid metals' calculated surface energies exceed their liquids' measured surface tensions), and were 0.76 J/m² too high on average, most of all on nitrides, SiC and diamond, and their differences were worse than predicting none (1.04 against 0.54 J/m²). The dipole is unchecked. Where two metals' barriers were calculated to differ by 0.65 eV or more, the measured difference was typically a third of that, so a ranking of metals is the calculation's, and may not hold in real contacts. The 25 electron barriers that were calculated at 0.6 eV or less, with 1.5 eV or more for holes, were 0.5 eV too low on average. About a fifth of the library was added after this comparison: most of its magnets, ordered alloys and semimetals, every crystal of over 24 atoms, and those with Pr, Nd or a noble gas. Eleven electron barriers with those metals, seven of them Cr's, were then 0.77 eV off, or 0.43 without Cr on BN, which was 2.2 eV too low. Three more were stopped unfinished.", "properties": {"electron barrier": {"bar": "missed, with an error in a change of substrate of 0.63 eV, against a bar of 0.40 and 1.31 for predicting no change", "least_change_taken_as_resolved": "0.65 eV"}, "hole barrier": {"bar": "missed, with an error in a change of substrate of 0.80 eV, against a bar of 0.40 and 1.71 for predicting no change", "least_change_taken_as_resolved": "0.8 eV"}}, "failed": {"a barrier's change between two metals on one substrate": "an error of 0.44 eV, against a bar of 0.40 and 0.38 for predicting no change", "work of separation": "an error in a change of 1.04 J/m², against a bar of 0.45 and 0.54 for predicting no change"}}, "known_limit": "Against measurements of liquid metals on crystals with a gap, this method's works of separation did worse than predicting no change. They are those of ideal, clean faces, and can be many times the measured ones, above all on diamond, SiC and nitrides.", "warnings": ["Nothing tests how far the two crystals would react in time, or whether this interface could be grown. Other faces, endings or oxygen contents can give very different values."], "caution": "Some of these results are doubtful; see the notes after them.", "substrate": {"formula": "HfSe2", "space_group": "P-3m1", "lattice_lengths_A": [3.755, 3.755, 6.19], "face": "(0001)", "cells_in_the_ending": 1, "outer_planes_before_relaxing": "Se, Hf at 1.6 Å", "on_the_relaxed_bare_face": "each element's outermost atom lies at a depth of 0.0 Å for Se and 1.6 Å for Hf", "hse06_gap_eV": 1.0, "r2scan_rvv10_gap_without_spin_orbit_coupling_eV": 0.78, "spin_orbit_coupling_included": true, "bare_ionisation_energy_eV": 5.86, "bare_electron_affinity_eV": 4.86}, "film": {"formula": "Mo", "space_group": "Im-3m", "lattice_lengths_A": [3.149, 3.149, 3.149], "face": "(111)", "cells_in_the_ending": 1, "outer_planes_before_relaxing": "Mo, Mo at 0.9 Å, Mo at 1.8 Å, Mo at 2.7 Å", "note": "The lattice lengths are the unstrained crystal's, and the bare levels the strained film's.", "bare_work_function_eV": 4.0}, "fit": "3 cells of Mo(111) on 4 of HfSe₂(0001), with [11-2] along [11-20], in 48.8 Å² and 87 atoms; the film is strained by −2.6% and −2.6% in the plane and +2.4% along its normal", "values": {"electron_barrier_eV": 0.16, "hole_barrier_eV": 0.84, "work_of_separation_J_per_m2": 1.39, "shortest_distance_across_A": 2.42, "interface_dipole_eV": -1.02}, "standard_errors": {"electron_barrier_eV": 0.2, "hole_barrier_eV": 0.2, "interface_dipole_eV": 0.2}, "definitions": {"electron_barrier_eV": "The substrate's conduction edge less the Fermi level.", "hole_barrier_eV": "The Fermi level less the substrate's valence edge.", "work_of_separation_J_per_m2": "The energy to part the interface into two relaxed slabs, with the film still strained.", "shortest_distance_across_A": "The shortest distance between an atom of the substrate and one of the film.", "interface_dipole_eV": "How far joining raises the film's levels against the substrate's, from where a common vacuum level puts them.", "standard_errors": "Rough allowances for tied endings, a field in a slab, charge in r²SCAN's bands or a semimetal's gap on the k-mesh. They aren't statistical, and leave out the method's own error."}, "search": ["the learned potential PET-MAD, with D3's dispersion, relaxed 32 placings, and has a work of separation of 1.67 J/m² for this one", "HfSe₂ ends, before relaxing and in one cell of its face, in Se, Hf at 1.6 Å"], "other_endings": [], "bonding": "shortest distance across 2.42 Å (Mo–Se, the film's atom first); contacts within 1.17 times their covalent radii and 0.7 Å of both atoms' shortest: Mo–Se 20.5 per nm² at 2.42–2.93 Å, Mo–Hf 2.0 per nm² at 3.39 Å", "structure": {"cell_A": [[7.51, 0.0, 0.0], [-3.755, 6.503, 0.0], [0.0, 0.0, 48.0]], "symbols": "Se Hf Se Se Hf Se Se Hf Se Se Hf Se Se Hf Se Se Hf Se Se Hf Se Se Hf Se Se Hf Se Se Hf Se Se Hf Se Se Hf Se Se Hf Se Se Hf Se Se Hf Se Se Hf Se Mo Mo Mo Mo Mo Mo Mo Mo Mo Mo Mo Mo Mo Mo Mo Mo Mo Mo Mo Mo Mo Mo Mo Mo Mo Mo Mo Mo Mo Mo Mo Mo Mo Mo Mo Mo Mo Mo Mo", "substrate_atoms": 48, "positions_from_the_learned_potential_A": [[1.87, 1.08, 6.84], [3.75, 6.5, 8.4], [-0.0, 2.17, 9.95], [1.88, 1.08, 13.05], [0.0, 0.0, 14.61], [-0.0, 2.17, 16.16], [1.88, 1.08, 19.24], [0.0, 0.0, 20.8], [-0.0, 2.17, 22.35], [1.88, 1.09, 25.29], [0.05, 0.08, 26.87], [0.05, 2.27, 28.63], [-0.0, 4.33, 6.84], [5.63, 3.25, 8.4], [-1.88, 5.42, 9.95], [-0.0, 4.34, 13.05], [-1.88, 3.25, 14.61], [-1.88, 5.42, 16.16], [-0.0, 4.34, 19.24], [-1.88, 3.25, 20.8], [-1.88, 5.42, 22.35], [-0.01, 4.32, 25.4], [-1.87, 3.27, 26.97], [-1.96, 5.44, 28.64], [5.63, 1.08, 6.84], [-0.0, 6.5, 8.4], [3.75, 2.17, 9.95], [5.63, 1.08, 13.05], [3.75, 0.0, 14.61], [3.75, 2.17, 16.16], [5.63, 1.08, 19.24], [3.75, 0.0, 20.8], [3.75, 2.17, 22.35], [5.62, 1.12, 25.41], [3.68, 0.02, 26.86], [3.8, 2.11, 28.64], [3.75, 4.33, 6.84], [1.87, 3.25, 8.4], [1.88, 5.42, 9.95], [3.75, 4.34, 13.05], [1.88, 3.25, 14.61], [1.88, 5.42, 16.16], [3.75, 4.34, 19.24], [1.88, 3.25, 20.8], [1.88, 5.42, 22.35], [3.79, 4.35, 25.41], [1.91, 3.19, 26.85], [1.89, 5.42, 28.23], [-1.88, 3.29, 41.16], [3.13, 3.29, 40.42], [4.38, 1.12, 39.63], [-1.88, 3.29, 38.63], [3.13, 3.29, 37.7], [4.38, 1.12, 36.79], [-1.88, 3.29, 35.83], [3.13, 3.27, 34.88], [4.37, 1.13, 33.96], [-1.88, 3.29, 32.98], [3.13, 3.29, 32.1], [4.37, 1.14, 31.21], [-1.88, 3.28, 30.24], [1.88, 5.46, 41.16], [-0.63, 5.46, 40.42], [0.62, 3.29, 39.63], [1.88, 5.46, 38.63], [-0.63, 5.46, 37.7], [0.62, 3.29, 36.79], [1.87, 5.46, 35.83], [-0.65, 5.46, 34.88], [0.62, 3.28, 33.96], [1.87, 5.46, 33.14], [-0.63, 5.45, 32.1], [0.61, 3.27, 31.21], [1.87, 5.46, 30.64], [1.88, 1.12, 41.16], [-0.63, 1.12, 40.42], [-3.13, 5.46, 39.63], [1.88, 1.12, 38.63], [-0.63, 1.12, 37.7], [-3.13, 5.46, 36.79], [1.87, 1.12, 35.83], [-0.62, 1.13, 34.88], [-3.12, 5.46, 33.96], [1.87, 1.12, 32.96], [-0.63, 1.13, 32.11], [-3.11, 5.45, 31.21], [1.87, 1.12, 30.27]], "relaxed_positions_A": [[1.87, 1.08, 6.84], [3.75, 6.5, 8.4], [-0.0, 2.17, 9.95], [1.88, 1.08, 13.05], [0.0, 0.0, 14.61], [0.0, 2.17, 16.16], [1.88, 1.08, 19.24], [0.0, 0.0, 20.8], [0.0, 2.17, 22.35], [1.88, 1.1, 25.29], [0.04, 0.05, 26.84], [0.05, 2.24, 28.61], [-0.0, 4.33, 6.84], [5.63, 3.25, 8.4], [-1.88, 5.42, 9.95], [0.0, 4.34, 13.05], [-1.88, 3.25, 14.61], [-1.88, 5.42, 16.16], [0.0, 4.34, 19.24], [-1.88, 3.25, 20.8], [-1.88, 5.42, 22.35], [-0.02, 4.32, 25.36], [-1.87, 3.27, 26.96], [-1.94, 5.46, 28.61], [5.63, 1.08, 6.84], [-0.0, 6.5, 8.4], [3.75, 2.17, 9.95], [5.63, 1.08, 13.05], [3.75, 0.0, 14.61], [3.75, 2.17, 16.16], [5.63, 1.08, 19.24], [3.75, 0.0, 20.8], [3.75, 2.17, 22.35], [5.62, 1.14, 25.36], [3.71, 0.03, 26.85], [3.78, 2.12, 28.61], [3.75, 4.33, 6.84], [1.87, 3.25, 8.4], [1.88, 5.42, 9.95], [3.75, 4.34, 13.05], [1.88, 3.25, 14.61], [1.88, 5.42, 16.16], [3.75, 4.34, 19.24], [1.88, 3.25, 20.8], [1.88, 5.42, 22.35], [3.8, 4.35, 25.36], [1.89, 3.22, 26.84], [1.88, 5.44, 28.25], [-1.87, 3.28, 41.23], [3.13, 3.28, 40.5], [4.38, 1.11, 39.7], [-1.87, 3.28, 38.7], [3.13, 3.28, 37.78], [4.38, 1.11, 36.87], [-1.88, 3.28, 35.9], [3.14, 3.27, 34.96], [4.38, 1.12, 34.04], [-1.88, 3.28, 33.09], [3.14, 3.27, 32.19], [4.38, 1.13, 31.29], [-1.87, 3.28, 30.35], [1.88, 5.45, 41.23], [-0.62, 5.45, 40.5], [0.63, 3.28, 39.7], [1.88, 5.45, 38.7], [-0.62, 5.45, 37.78], [0.63, 3.28, 36.87], [1.88, 5.45, 35.9], [-0.64, 5.45, 34.96], [0.62, 3.27, 34.04], [1.88, 5.45, 33.19], [-0.63, 5.44, 32.19], [0.61, 3.27, 31.29], [1.88, 5.45, 30.66], [1.88, 1.11, 41.23], [-0.62, 1.11, 40.5], [-3.13, 5.45, 39.7], [1.88, 1.11, 38.7], [-0.62, 1.11, 37.78], [-3.13, 5.45, 36.87], [1.88, 1.11, 35.9], [-0.62, 1.12, 34.96], [-3.12, 5.45, 34.04], [1.88, 1.11, 33.08], [-0.62, 1.12, 32.19], [-3.11, 5.44, 31.29], [1.88, 1.11, 30.41]], "largest_force_eV_per_A": 0.054}, "notes_on_the_results": {"warnings": ["The Fermi level has reached r²SCAN's own conduction band, whose carriers hold it back, so the barriers are less sure. The edges are read just behind the relaxed atoms."]}, "run_times": ["structure search with the learned potential PET-MAD and D3 (87 atoms): 96 s on 16 vCPUs (AMD EPYC).", "r²SCAN+rVV10 potentials and edges of a bulk crystal in our DFT code (3 atoms): 3 s on 16 vCPUs (AMD EPYC).", "HSE06 band edges of a bulk crystal in our DFT code (3 atoms): 6 s on 16 vCPUs (AMD EPYC).", "r²SCAN+rVV10 relaxation of a slab in our DFT code, 3 runs (39 to 87 atoms): 57 to 464 s each on 16 vCPUs (AMD EPYC, Intel Xeon).", "r²SCAN+rVV10 single point of a slab in our DFT code, 3 runs (39 to 87 atoms): 59 to 489 s each on 16 vCPUs (Intel Xeon)."]}